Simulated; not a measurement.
{"formula": "Hf4IrPt3", "space_group": "Pmm2", "property": "Bader charges", "method": {"name": "r²SCAN, with Bader's analysis of the density", "program": "our DFT code", "known_error": "In our tests on over 100 crystals, our DFT code's and VASP's mean charges of an element differed by 0.01 e in the median, and by about 0.3 e at most, in perchlorates, where our DFT code's match a calculation with all the electrons."}, "notes": ["A Bader charge is not an oxidation state: in a salt it's usually smaller, and in an alloy it also counts how the atoms share the space.", "Our own script averages the atoms' charges, and gives any maximum of the density on a bond between two like atoms of a non-metal or metalloid to those atoms.", "Electrons between the atoms, as in an electride, count as an atom's unless the density has a maximum there.", "The values leave out spin–orbit coupling."], "values": {"mean_charges_e": {"Hf": 1.83, "Ir": -1.88, "Pt": -1.81}, "mean_basin_volumes_Å3": {"Hf": 13.0, "Ir": 24.0, "Pt": 23.9}}, "structure": {"cell": {"a": 3.353, "b": 4.294, "c": 10.271}, "sites": [["Hf", "1a", 0, 0, 0], ["Hf", "1b", 0, 0.5, 0.2901], ["Hf", "1c", 0.5, 0, 0.5091], ["Hf", "1d", 0.5, 0.5, 0.7892], ["Ir", "1a", 0, 0, 0.7408], ["Pt", "1b", 0, 0.5, 0.5542], ["Pt", "1c", 0.5, 0, 0.241], ["Pt", "1d", 0.5, 0.5, 0.0573]], "relaxed_in": "r²SCAN", "starting_structure": "a guess, made by putting other elements into another crystal's structure, and relaxing or resizing it with learned potentials"}, "ground_state": {"method": "r²SCAN", "program": "our DFT code", "energy_above_hull_meV_per_atom": 9, "magnetic_order": "none"}, "run_times": {"this_property": ["Our DFT code, r²SCAN single point with Bader charges (8 atoms, 594 k-points): 95 s on 4 vCPUs (AMD EPYC)."]}}